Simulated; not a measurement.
{"material": "Imm2 Cu₂GeTe₃(010) on Amm2 BaTiO₃(100)", "family": "metals on semiconductors and insulators", "design": {"substrate": "BaTiO3 Amm2", "film": "Cu2GeTe3", "fit": 1}, "method": "One abrupt interface between two stoichiometric slabs in vacuum, at 0 K, with the film strained to the substrate. Indices are on the axes of each space group's standard setting. Each crystal was relaxed beforehand in r²SCAN+rVV10 in VASP. The learned potential PET-MAD ranked its faces and endings, and with D3 chose the arrangement, and but for magnetic metals and some other magnets set the film's thinning and inner displacements and each slab's far face, which DFT holds as they are. r²SCAN+rVV10 in our DFT code (PAW, 480 eV, dipole correction) relaxed up to 6 Å on each side of the interface, and the same atoms of each slab alone, for up to three pairs of endings. The values are those of the pair with the highest work of separation less the cost of its two cuts, which is the potential's less what the bare slabs gain in DFT. Band edges are those of the unstrained bulk crystals in HSE06, plus any spin–orbit shift from r²SCAN in VASP, lined up by the atoms' potentials in each slab's middle, and followed to the interface along any field there.", "check_against_measurements": {"summary": "The barriers were compared with published measurements on 249 pairs, whatever face was measured and with a pair's two barriers related by its measured gap, and were 0.45 eV off for electrons and 0.53 for holes (root mean square), with the largest misses on wide gaps. Their differences between two substrates under one metal beat predicting none, though for electrons only narrowly without the gaps of over 5 eV, but those between two metals on one substrate didn't: they were 0.44 eV off against 0.38, though 70% of those measured at 0.2 eV or more had the right sign. The works were compared with those of 62 pairs, mostly from liquid drops on ceramics or glass and then raised by 28% (the median by which the solid metals' calculated surface energies exceed their liquids' measured surface tensions), and were 0.76 J/m² too high on average, most of all on nitrides, SiC and diamond, and their differences were worse than predicting none (1.04 against 0.54 J/m²). The dipole is unchecked. Where two metals' barriers were calculated to differ by 0.65 eV or more, the measured difference was typically a third of that, so a ranking of metals is the calculation's, and may not hold in real contacts. The 25 electron barriers that were calculated at 0.6 eV or less, with 1.5 eV or more for holes, were 0.5 eV too low on average. About a fifth of the library was added after this comparison: most of its magnets, ordered alloys and semimetals, every crystal of over 24 atoms, and those with Pr, Nd or a noble gas. Eleven electron barriers with those metals, seven of them Cr's, were then 0.77 eV off, or 0.43 without Cr on BN, which was 2.2 eV too low. Three more were stopped unfinished.", "properties": {"electron barrier": {"bar": "missed, with an error in a change of substrate of 0.63 eV, against a bar of 0.40 and 1.31 for predicting no change", "least_change_taken_as_resolved": "0.65 eV"}, "hole barrier": {"bar": "missed, with an error in a change of substrate of 0.80 eV, against a bar of 0.40 and 1.71 for predicting no change", "least_change_taken_as_resolved": "0.8 eV"}}, "failed": {"a barrier's change between two metals on one substrate": "an error of 0.44 eV, against a bar of 0.40 and 0.38 for predicting no change", "work of separation": "an error in a change of 1.04 J/m², against a bar of 0.45 and 0.54 for predicting no change"}}, "known_limit": "Against measurements of liquid metals on crystals with a gap, this method's works of separation did worse than predicting no change. They are those of ideal, clean faces, and can be many times the measured ones, above all on diamond, SiC and nitrides.", "warnings": ["Nothing tests how far the two crystals would react in time, or whether this interface could be grown. Other faces, endings or oxygen contents can give very different values."], "caution": "Some of these results are doubtful; see the notes after them.", "substrate": {"formula": "BaTiO3", "space_group": "Amm2", "lattice_lengths_A": [3.972, 5.668, 5.683], "face": "(100)", "cells_in_the_ending": 1, "outer_planes_before_relaxing": "BaO, TiO₂ at 2.0 Å", "on_the_relaxed_bare_face": "each element's outermost atom lies at a depth of 0.0 Å for O, 0.1 Å for Ba and 1.9 Å for Ti", "hse06_gap_eV": 3.52, "r2scan_rvv10_gap_without_spin_orbit_coupling_eV": 2.44, "spin_orbit_coupling_included": true, "bare_ionisation_energy_eV": 3.91, "bare_electron_affinity_eV": 0.39}, "film": {"formula": "Cu2GeTe3", "space_group": "Imm2", "lattice_lengths_A": [4.28, 12.592, 5.886], "face": "(010)", "cells_in_the_ending": 1, "outer_planes_before_relaxing": "CuTe, GeTe at 2.2 Å", "on_the_relaxed_bare_face": "each element's outermost atom lies at a depth of 0.0 Å for Te, 0.7 Å for Cu and 2.3 Å for Ge", "note": "The lattice lengths are the unstrained crystal's, and the bare levels the strained film's.", "bare_work_function_eV": 4.61}, "fit": "4 cells of Cu₂GeTe₃(010) on 6 of BaTiO₃(100), with [001] along [001], in 96.6 Å² and 198 atoms; the film is strained by −0.7% and −3.5% in the plane and +2.0% along its normal", "values": {"electron_barrier_eV": 2.13, "hole_barrier_eV": 1.39, "work_of_separation_J_per_m2": 0.43, "shortest_distance_across_A": 2.07, "interface_dipole_eV": 2.09}, "standard_errors": {}, "definitions": {"electron_barrier_eV": "The substrate's conduction edge less the Fermi level.", "hole_barrier_eV": "The Fermi level less the substrate's valence edge.", "work_of_separation_J_per_m2": "The energy to part the interface into two relaxed slabs, with the film still strained.", "shortest_distance_across_A": "The shortest distance between an atom of the substrate and one of the film.", "interface_dipole_eV": "How far joining raises the film's levels against the substrate's, from where a common vacuum level puts them."}, "search": ["the learned potential PET-MAD, with D3's dispersion, relaxed 32 placings of 2 pairs of endings, and has a work of separation of 0.52 J/m² for this one", "BaTiO₃ ends, before relaxing and in one cell of its face, in BaO, TiO₂ at 2.0 Å", "Cu₂GeTe₃ ends, before relaxing and in one cell of its face, in CuTe, GeTe at 2.2 Å"], "other_endings": ["in the same DFT with BaTiO₃ ending in TiO₂, BaO at 2.0 Å, which ranks 0.02 J/m² behind: electron barrier 0.39 eV, hole barrier 3.12 eV, dipole +0.22 eV and work of separation 0.40 J/m², with a bare ionisation energy of 7.51 eV for BaTiO₃ and Cu–O nearest across (its joined cell's furthest atom, of Cu, moved 0.60 Å; less sure, for the start of a reaction or of mixing)"], "bonding": "shortest distance across 2.07 Å (Te–O, the film's atom first); contacts within 1.17 times their covalent radii and 0.7 Å of both atoms' shortest: Te–O 1.0 per nm² at 2.07 Å, Te–Ba 3.1 per nm² at 3.43–3.59 Å, Cu–Ba 2.1 per nm² at 3.72–3.85 Å", "structure": {"cell_A": [[4.024, 4.013, 0.0], [-12.008, 12.04, 0.0], [0.0, 0.0, 46.08]], "symbols": "Ti O O Ba O Ti O O Ba O Ti O O Ba O Ti O O Ba O Ti O O Ba O Ti O O Ba O Ti O O Ba O Ti O O Ba O Ti O O Ba O Ti O O Ba O Ti O O Ba O Ti O O Ba O Ti O O Ba O Ti O O Ba O Ti O O Ba O Ti O O Ba O Ti O O Ba O Ti O O Ba O Ti O O Ba O Ti O O Ba O Ti O O Ba O Ti O O Ba O Ti O O Ba O Ti O O Ba O Ti O O Ba O Ti O O Ba O Ti O O Ba O Ti O O Ba O Ti O O Ba O Ti O O Ba O Te Cu Ge Te Cu Te Te Cu Ge Te Cu Te Te Cu Ge Te Cu Te Te Cu Ge Te Cu Te Te Cu Ge Te Cu Te Te Cu Ge Te Cu Te Te Cu Ge Te Cu Te Te Cu Ge Te Cu Te", "substrate_atoms": 150, "positions_from_the_learned_potential_A": [[-6.05, 9.98, 7.14], [-5.9, 8.17, 7.02], [-7.85, 10.12, 7.02], [-8.0, 8.03, 8.93], [-5.93, 10.09, 9.02], [-6.05, 9.97, 11.02], [-5.94, 8.13, 11.0], [-7.9, 10.09, 11.0], [-8.0, 8.03, 12.98], [-5.94, 10.09, 12.98], [-6.04, 9.99, 14.97], [-5.95, 8.11, 14.97], [-7.92, 10.08, 14.97], [-8.0, 8.03, 16.95], [-5.94, 10.09, 16.95], [-6.04, 9.99, 18.94], [-5.95, 8.11, 18.94], [-7.92, 10.08, 18.94], [-7.99, 8.03, 20.93], [-5.94, 10.09, 20.88], [-6.02, 10.02, 22.98], [-5.96, 8.1, 22.94], [-7.94, 10.08, 22.94], [-7.99, 8.04, 24.91], [-5.93, 10.11, 24.83], [-6.04, 13.99, 7.14], [-5.89, 12.19, 7.02], [-7.84, 14.14, 7.02], [-7.99, 12.05, 8.93], [-9.94, 10.09, 9.02], [-6.04, 13.99, 11.02], [-5.93, 12.14, 11.0], [-7.89, 14.1, 11.0], [-7.99, 12.05, 12.98], [-9.95, 10.09, 12.98], [-6.02, 14.01, 14.97], [-5.94, 12.12, 14.97], [-7.91, 14.1, 14.97], [-7.99, 12.05, 16.95], [-9.95, 10.09, 16.95], [-6.02, 14.01, 18.94], [-5.94, 12.12, 18.94], [-7.91, 14.1, 18.94], [-7.98, 12.04, 20.92], [-9.95, 10.1, 20.88], [-6.01, 14.01, 22.98], [-5.94, 12.11, 22.93], [-7.92, 14.09, 22.92], [-8.02, 12.06, 24.82], [-9.97, 10.09, 24.82], [-2.05, 5.96, 7.14], [-1.9, 4.16, 7.02], [-3.85, 6.11, 7.02], [-3.99, 4.02, 8.93], [-1.93, 6.08, 9.02], [-2.05, 5.96, 11.02], [-1.94, 4.11, 11.0], [-3.9, 6.08, 11.0], [-4.0, 4.02, 12.98], [-1.94, 6.08, 12.98], [-2.03, 5.98, 14.97], [-1.95, 4.09, 14.97], [-3.92, 6.07, 14.97], [-4.0, 4.02, 16.95], [-1.94, 6.08, 16.95], [-2.03, 5.98, 18.94], [-1.95, 4.09, 18.94], [-3.92, 6.07, 18.94], [-4.0, 4.02, 20.92], [-1.93, 6.08, 20.88], [-2.02, 5.99, 22.97], [-1.95, 4.08, 22.93], [-3.93, 6.06, 22.93], [-3.99, 4.01, 24.9], [-1.92, 6.09, 24.83], [-2.04, 9.98, 7.14], [-1.89, 8.17, 7.02], [-3.84, 10.12, 7.02], [-3.98, 8.03, 8.93], [-5.94, 6.08, 9.02], [-2.04, 9.97, 11.02], [-1.93, 8.13, 11.0], [-3.88, 10.09, 11.0], [-3.99, 8.03, 12.98], [-5.95, 6.08, 12.98], [-2.02, 9.99, 14.97], [-1.94, 8.11, 14.97], [-3.91, 10.08, 14.97], [-3.99, 8.03, 16.95], [-5.95, 6.08, 16.95], [-2.02, 9.99, 18.94], [-1.94, 8.11, 18.94], [-3.91, 10.08, 18.94], [-3.99, 8.04, 20.92], [-5.95, 6.08, 20.87], [-2.0, 10.01, 22.98], [-1.94, 8.09, 22.92], [-3.92, 10.08, 22.93], [-3.98, 8.03, 24.8], [-5.96, 6.06, 24.82], [-10.05, 13.99, 7.14], [-9.91, 12.19, 7.02], [0.16, 2.1, 7.02], [-12.0, 12.05, 8.93], [-9.93, 14.11, 9.02], [1.95, 1.95, 11.02], [-9.94, 12.14, 11.0], [0.11, 2.06, 11.0], [0.01, 0.01, 12.98], [2.07, 2.06, 12.98], [1.97, 1.97, 14.97], [-9.95, 12.12, 14.97], [0.09, 2.06, 14.97], [0.01, 0.01, 16.95], [2.07, 2.06, 16.95], [1.97, 1.97, 18.94], [-9.95, 12.12, 18.94], [0.09, 2.06, 18.94], [-12.0, 12.04, 20.92], [2.07, 2.06, 20.89], [1.97, 1.97, 22.95], [-9.97, 12.12, 22.93], [0.08, 2.05, 22.93], [4.01, 4.0, 24.88], [2.08, 2.09, 24.84], [1.97, 5.96, 7.14], [2.11, 4.16, 7.02], [0.17, 6.11, 7.02], [0.02, 4.02, 8.93], [-1.94, 2.07, 9.02], [1.96, 5.96, 11.02], [2.08, 4.11, 11.0], [0.12, 6.08, 11.0], [0.02, 4.02, 12.98], [-1.95, 2.06, 12.98], [1.98, 5.98, 14.97], [2.07, 4.09, 14.97], [0.1, 6.07, 14.97], [0.02, 4.02, 16.95], [-1.95, 2.06, 16.95], [1.98, 5.98, 18.94], [2.07, 4.09, 18.94], [0.1, 6.07, 18.94], [0.01, 4.02, 20.92], [-1.94, 2.07, 20.88], [1.98, 5.99, 22.97], [2.06, 4.08, 22.92], [0.08, 6.06, 22.92], [0.02, 3.98, 24.84], [-1.95, 2.05, 24.82], [2.13, 5.42, 39.06], [0.41, 0.7, 38.39], [1.34, 4.62, 36.75], [1.68, 1.97, 36.67], [0.71, 1.01, 34.54], [2.28, 5.57, 34.51], [1.72, 2.04, 32.42], [1.27, 4.51, 32.42], [0.85, 1.16, 30.1], [2.19, 5.4, 30.21], [0.89, 4.19, 28.41], [-1.46, 4.98, 27.91], [-0.87, 8.43, 39.06], [-2.59, 3.71, 38.39], [-1.66, 7.63, 36.75], [-1.32, 4.98, 36.67], [-2.3, 4.02, 34.54], [-0.73, 8.58, 34.51], [-1.2, 5.02, 32.46], [-1.76, 7.47, 32.48], [-2.16, 4.05, 30.23], [-0.78, 8.45, 30.35], [-2.04, 7.31, 28.56], [-4.4, 7.97, 28.14], [-3.87, 11.44, 39.06], [-5.59, 6.72, 38.39], [-4.67, 10.64, 36.75], [-4.32, 7.99, 36.67], [-5.3, 7.03, 34.54], [-3.73, 11.59, 34.51], [-4.2, 8.09, 32.52], [-4.85, 10.52, 32.5], [-5.23, 7.07, 30.39], [-3.83, 11.54, 30.42], [-4.99, 10.32, 28.64], [-7.32, 10.87, 28.01], [-6.87, 14.45, 39.06], [-8.59, 9.73, 38.39], [-7.67, 13.65, 36.75], [-7.32, 11.0, 36.67], [-8.3, 10.04, 34.54], [-6.73, 14.6, 34.51], [-7.29, 11.15, 32.49], [-7.82, 13.62, 32.43], [-8.27, 10.16, 30.3], [-6.89, 14.54, 30.24], [-8.06, 13.23, 28.44], [1.66, 1.9, 27.68]], "relaxed_positions_A": [[-6.05, 9.98, 7.14], [-5.9, 8.17, 7.02], [-7.85, 10.12, 7.02], [-8.0, 8.03, 8.93], [-5.93, 10.09, 9.02], [-6.05, 9.97, 11.02], [-5.94, 8.13, 11.0], [-7.9, 10.09, 11.0], [-8.0, 8.03, 12.98], [-5.94, 10.09, 12.98], [-6.04, 9.99, 14.97], [-5.95, 8.11, 14.97], [-7.92, 10.08, 14.97], [-8.0, 8.03, 16.95], [-5.94, 10.09, 16.95], [-6.04, 9.99, 18.94], [-5.95, 8.11, 18.94], [-7.92, 10.08, 18.94], [-7.99, 8.03, 20.91], [-5.95, 10.1, 20.9], [-6.0, 10.0, 22.97], [-5.97, 8.1, 22.93], [-7.96, 10.08, 22.94], [-7.98, 8.04, 24.91], [-5.93, 10.11, 24.82], [-6.04, 13.99, 7.14], [-5.89, 12.19, 7.02], [-7.84, 14.14, 7.02], [-7.99, 12.05, 8.93], [-9.94, 10.09, 9.02], [-6.04, 13.99, 11.02], [-5.93, 12.14, 11.0], [-7.89, 14.1, 11.0], [-7.99, 12.05, 12.98], [-9.95, 10.09, 12.98], [-6.02, 14.01, 14.97], [-5.94, 12.12, 14.97], [-7.91, 14.1, 14.97], [-7.99, 12.05, 16.95], [-9.95, 10.09, 16.95], [-6.02, 14.01, 18.94], [-5.94, 12.12, 18.94], [-7.91, 14.1, 18.94], [-7.95, 12.02, 20.92], [-9.98, 10.12, 20.9], [-5.97, 14.01, 22.99], [-5.95, 12.12, 22.93], [-7.97, 14.11, 22.98], [-7.98, 12.06, 24.83], [-9.96, 10.09, 24.83], [-2.05, 5.96, 7.14], [-1.9, 4.16, 7.02], [-3.85, 6.11, 7.02], [-3.99, 4.02, 8.93], [-1.93, 6.08, 9.02], [-2.05, 5.96, 11.02], [-1.94, 4.11, 11.0], [-3.9, 6.08, 11.0], [-4.0, 4.02, 12.98], [-1.94, 6.08, 12.98], [-2.03, 5.98, 14.97], [-1.95, 4.09, 14.97], [-3.92, 6.07, 14.97], [-4.0, 4.02, 16.95], [-1.94, 6.08, 16.95], [-2.03, 5.98, 18.94], [-1.95, 4.09, 18.94], [-3.92, 6.07, 18.94], [-4.0, 4.03, 20.91], [-1.93, 6.07, 20.9], [-2.03, 6.01, 22.96], [-1.95, 4.07, 22.93], [-3.93, 6.06, 22.93], [-4.0, 4.04, 24.9], [-1.92, 6.09, 24.82], [-2.04, 9.98, 7.14], [-1.89, 8.17, 7.02], [-3.84, 10.12, 7.02], [-3.98, 8.03, 8.93], [-5.94, 6.08, 9.02], [-2.04, 9.97, 11.02], [-1.93, 8.13, 11.0], [-3.88, 10.09, 11.0], [-3.99, 8.03, 12.98], [-5.95, 6.08, 12.98], [-2.02, 9.99, 14.97], [-1.94, 8.11, 14.97], [-3.91, 10.08, 14.97], [-3.99, 8.03, 16.95], [-5.95, 6.08, 16.95], [-2.02, 9.99, 18.94], [-1.94, 8.11, 18.94], [-3.91, 10.08, 18.94], [-3.99, 8.04, 20.9], [-5.95, 6.08, 20.9], [-2.01, 10.01, 22.96], [-1.94, 8.08, 22.92], [-3.93, 10.08, 22.92], [-3.98, 8.03, 24.8], [-5.96, 6.06, 24.81], [-10.05, 13.99, 7.14], [-9.91, 12.19, 7.02], [0.16, 2.1, 7.02], [-12.0, 12.05, 8.93], [-9.93, 14.11, 9.02], [1.95, 1.95, 11.02], [-9.94, 12.14, 11.0], [0.11, 2.06, 11.0], [0.01, 0.01, 12.98], [2.07, 2.06, 12.98], [1.97, 1.97, 14.97], [-9.95, 12.12, 14.97], [0.09, 2.06, 14.97], [0.01, 0.01, 16.95], [2.07, 2.06, 16.95], [1.97, 1.97, 18.94], [-9.95, 12.12, 18.94], [0.09, 2.06, 18.94], [-11.99, 12.06, 20.92], [2.06, 2.05, 20.95], [2.02, 2.02, 22.8], [-9.95, 12.17, 22.99], [0.13, 2.07, 22.99], [4.04, 4.04, 24.87], [2.11, 2.13, 25.24], [1.97, 5.96, 7.14], [2.11, 4.16, 7.02], [0.17, 6.11, 7.02], [0.02, 4.02, 8.93], [-1.94, 2.07, 9.02], [1.96, 5.96, 11.02], [2.08, 4.11, 11.0], [0.12, 6.08, 11.0], [0.02, 4.02, 12.98], [-1.95, 2.06, 12.98], [1.98, 5.98, 14.97], [2.07, 4.09, 14.97], [0.1, 6.07, 14.97], [0.02, 4.02, 16.95], [-1.95, 2.06, 16.95], [1.98, 5.98, 18.94], [2.07, 4.09, 18.94], [0.1, 6.07, 18.94], [-0.01, 4.06, 20.91], [-1.92, 2.04, 20.9], [1.98, 6.03, 22.98], [2.08, 4.04, 22.97], [0.09, 6.06, 22.92], [0.01, 4.04, 24.83], [-1.95, 2.06, 24.82], [2.1, 5.37, 39.13], [0.38, 0.65, 38.45], [1.31, 4.57, 36.82], [1.65, 1.92, 36.73], [0.67, 0.96, 34.61], [2.24, 5.52, 34.57], [1.68, 1.97, 32.54], [1.26, 4.45, 32.48], [0.99, 1.3, 30.07], [2.26, 5.3, 30.3], [1.02, 4.13, 28.41], [-1.39, 4.9, 28.03], [-0.9, 8.38, 39.13], [-2.62, 3.66, 38.45], [-1.7, 7.58, 36.82], [-1.35, 4.93, 36.73], [-2.33, 3.97, 34.61], [-0.76, 8.53, 34.57], [-1.21, 4.96, 32.54], [-1.81, 7.4, 32.55], [-2.16, 3.93, 30.32], [-0.77, 8.4, 30.46], [-2.05, 7.2, 28.73], [-4.38, 7.94, 28.21], [-3.9, 11.39, 39.13], [-5.62, 6.67, 38.45], [-4.7, 10.59, 36.82], [-4.35, 7.94, 36.73], [-5.33, 6.98, 34.61], [-3.76, 11.54, 34.57], [-4.23, 8.05, 32.6], [-4.9, 10.47, 32.57], [-5.26, 7.03, 30.44], [-3.87, 11.53, 30.51], [-5.06, 10.26, 28.78], [-7.36, 10.9, 28.1], [-6.91, 14.4, 39.13], [-8.63, 9.68, 38.45], [-7.7, 13.6, 36.82], [-7.35, 10.95, 36.73], [-8.33, 9.99, 34.61], [-6.76, 14.55, 34.57], [-7.33, 11.11, 32.56], [-7.85, 13.58, 32.49], [-8.36, 10.14, 30.37], [-6.98, 14.6, 30.33], [-8.09, 13.31, 28.47], [1.8, 1.97, 27.28]], "largest_force_eV_per_A": 0.077}, "notes_on_the_results": {"warnings": ["The slab of BaTiO₃ carries a field, by which its levels are put 0.15 eV higher at the interface than in its middle. The values are less sure for that."]}, "run_times": ["structure search with the learned potential PET-MAD and D3 (198 atoms): 322 s on 16 vCPUs (AMD EPYC).", "r²SCAN+rVV10 potentials and edges of a bulk crystal in our DFT code (5 atoms): 17 s on 16 vCPUs (Intel Xeon).", "HSE06 band edges of a bulk crystal in our DFT code (5 atoms): 19 s on 16 vCPUs (Intel Xeon).", "r²SCAN+rVV10 relaxation of a slab in our DFT code, 5 runs (48 to 198 atoms): 107 to 1,746 s each on 16 vCPUs (Intel Xeon).", "r²SCAN+rVV10 single point of a slab in our DFT code (198 atoms): 583 s on 60 vCPUs (AMD EPYC).", "r²SCAN+rVV10 single point of a slab in our DFT code, 4 runs (48 to 198 atoms): 28 to 392 s each on 16 vCPUs (AMD EPYC, Intel Xeon)."]}